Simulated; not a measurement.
{"formula": "Ba2Sr7", "space_group": "P-3m1", "property": "plasma frequency and Fermi velocity", "method": {"name": "r²SCAN", "program": "The DFT code and BoltzTraP2 26.3.1", "known_error": "In our tests on 28 metals, its plasma frequencies missed the measured ones by 13% in the median and were mostly too high, most of all in the magnets Fe and FeSn, at 1.7 and 2.6 times the measured."}, "notes": ["BoltzTraP2 interpolated the bands from 2266 irreducible k-points. The sums over the Fermi surface are at 300 K, without spin–orbit coupling. The plasma frequency is Drude's, unscreened. All electrons are taken to have one mean free path λ, which isn't calculated. Correlations that make electrons heavier are left out."], "caution": "The crystal's structure or ground state is in some doubt; see the notes after the results.", "structure": {"cell": {"a": 6.918, "c": 12.706}, "sites": [["Ba", "2d", "1/3", "2/3", 0.2208], ["Sr", "1a", 0, 0, 0], ["Sr", "2c", 0, 0, 0.3364], ["Sr", "2d", "1/3", "2/3", 0.5563], ["Sr", "2d", "1/3", "2/3", 0.8882]], "relaxed_in": "r²SCAN", "starting_structure": "a guess, made by putting other elements into another crystal's structure, and relaxing or resizing it with learned potentials"}, "values": {"plasma_frequency_eV": 1.64, "rms_fermi_velocity_1e5_m_per_s": 3.13, "resistivity_times_mean_free_path_1e-16_ohm_m2": 62.8, "lowest_plasma_frequency_eV": 1.62, "highest_plasma_frequency_eV": 1.68, "resistivity_times_mean_free_path_along_best_axis_1e-16_ohm_m2": 62.3, "resistivity_times_mean_free_path_along_worst_axis_1e-16_ohm_m2": 63.1}, "ground_state": {"method": "r²SCAN", "program": "dft", "energy_above_hull_meV_per_atom": 0, "magnetic_order": "none"}, "notes_on_the_results": {"notes": ["The plasma frequency is 1.62 eV in the ab plane and 1.68 along c, with a root mean square of 1.64. On their own k-mesh, these sums have 0.62 states per eV and atom at the Fermi level.", "The resistivity times λ is 63.1 × 10⁻¹⁶ Ω m² in the ab plane and 62.3 along c, with a harmonic mean of 62.8.", "The remaining notes are on the crystal's structure and ground state.", "No moments are counted, by the atomic spheres and the net moment, but the run that gives the ground state's energy is spin-polarised, which the real crystal may not be. Its spin density's absolute value adds up to 0.50 μB per atom. Other results here may be for a state without spin.", "A distortion to a lower symmetry strains the crystal by up to 0.4%, which is averaged out in the structure that is given."]}, "run_times": {"this_property": ["r²SCAN single point with band energies, 22 runs (9 atoms): from 15 s (180 k-points, bands at 44 k-points) to 2.6 min (180 k-points, bands at 827 k-points, spin-polarised) on 16 vCPUs, summing to 28 min.", "BoltzTraP2, band interpolation and Boltzmann transport, 5 runs (9 atoms): from 5 s (19 bands, 44 irreducible k-points) to 35 s (20 bands, 2,266 irreducible k-points) on 4 vCPUs (AMD EPYC), summing to 60 s.", "Together these used 7.5 vCPU-hours."]}}